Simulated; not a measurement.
{"series": "incorporation of an adatom, as the face changes (dopant: In; its sublattice: cation sites; crystal: GaN; cover: none)", "what_changes": "the face", "about": "These values are gathered from the members' own records, and the series may have further members that aren't given here. A pair of members is compared in the methods that have both. The methods disagree on it if two put it in opposite orders, each by more than any stated margin, and it's otherwise too close to tell if one is within that margin. Signs are counted likewise. A percentage is null where the mean size is within the margin. Agreement between methods doesn't show that they're right.", "quantities": [{"quantity": "the incorporation energy, in eV", "methods_and_checks": ["Plane-wave PAW DFT on slabs in the DFT code, with no zero-point terms. A learned potential proposed the structures, r²SCAN+rVV10 converged them, and any other method is a single point on those. This sort of energy hasn't been checked against measurements. RPBE has no dispersion term, so can put a state that dispersion binds, as it does a large adsorbed molecule, far too high. The methods' agreement is therefore also counted without it."], "members": [{"member": "(10-10)", "note": "Its own record lists a doubt.", "r²SCAN+rVV10": 0.85, "HSE06-D3(BJ)": 0.9, "rev-vdW-DF2": 0.84, "RPBE": 0.91}, {"member": "(11-20)", "note": "Its own record lists a doubt.", "r²SCAN+rVV10": 1.09, "HSE06-D3(BJ)": 1.12, "rev-vdW-DF2": 1.03, "RPBE": 1.05}], "agreement": {"margin": 0.03, "all methods but RPBE": {"on_each_member's_sign": {"agree": 2, "disagree": 0}, "on_each_pair's_order": {"agree": 1, "disagree": 0}}, "all methods": {"on_each_member's_sign": {"agree": 2, "disagree": 0}, "on_each_pair's_order": {"agree": 1, "disagree": 0}}, "HSE06-D3(BJ) against r²SCAN+rVV10": {"on_each_member's_sign": {"agree": 2, "disagree": 0}, "on_each_pair's_order": {"agree": 1, "disagree": 0}, "mean_difference": 0.04, "mean_absolute_difference_as_percent_of_the_mean_size": 4.1, "mean_absolute_difference_in_changes_between_members_as_percent_of_their_mean_size": 8.3}, "rev-vdW-DF2 against r²SCAN+rVV10": {"on_each_member's_sign": {"agree": 2, "disagree": 0}, "on_each_pair's_order": {"agree": 1, "disagree": 0}, "mean_difference": -0.035, "mean_absolute_difference_as_percent_of_the_mean_size": 3.6, "mean_absolute_difference_in_changes_between_members_as_percent_of_their_mean_size": 20.8}, "RPBE against r²SCAN+rVV10": {"on_each_member's_sign": {"agree": 2, "disagree": 0}, "on_each_pair's_order": {"agree": 1, "disagree": 0}, "mean_difference": 0.01, "mean_absolute_difference_as_percent_of_the_mean_size": 5.2, "mean_absolute_difference_in_changes_between_members_as_percent_of_their_mean_size": 41.7}}}]}